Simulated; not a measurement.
{"series": "O replaced by 2 Cl, on bare amorphous InGaZnO₄", "what_changes": "the coverage", "about": "These values are gathered from the members' own records, and the series may have further members that aren't given here. A pair of members is compared in the methods that have both. The methods disagree on it if two put it in opposite orders, each by more than any stated margin, and it's otherwise too close to tell if one is within that margin. Signs are counted likewise. A percentage is null where the mean size is within the margin. Agreement between methods doesn't show that they're right.", "quantities": [{"quantity": "the mean energy of O(surface) + 2 HCl(g) → 2 Cl(surface) + H₂O(g), in eV", "methods_and_checks": ["r²SCAN+rVV10, on the lowest structures that a search on learned potentials and DFT's relaxations found. A mean or a change counts from the starting surface. RPBE, rev-vdW-DF2 and HSE06 are single points on the r²SCAN+rVV10 structures and lattice, and of those only rev-vdW-DF2 has dispersion. The cell keeps the untreated lattice, so a modified layer can be strained. Energies have no zero-point, thermal or spin–orbit terms, and none is a barrier. These values haven't been checked against measurements."], "members": [{"member": "0.9 per nm²", "note": "The added atoms lie on the surface, and break none of its back bonds.", "r²SCAN+rVV10": -3.05, "RPBE": -2.26, "rev-vdW-DF2": -2.68, "HSE06": -2.81}, {"member": "1.7 per nm²", "note": "The added atoms lie on the surface, and break none of its back bonds.", "r²SCAN+rVV10": -2.86, "RPBE": -2.12, "rev-vdW-DF2": -2.53, "HSE06": -2.65}, {"member": "3.4 per nm²", "note": "Back bonds broken in the cell, besides those of the atoms that were exchanged: 2. Added atoms that lie beneath a neighbour: 0. Atoms other than H, N, O, S and halogens that lie over 1.2 Å from the starting places that they best match: 1 Zn (up to 1.5 Å). New bonds among the surface's own atoms: 1 Ga–O and 1 Zn–O.", "r²SCAN+rVV10": -2.57, "RPBE": -1.68, "rev-vdW-DF2": -2.28, "HSE06": -2.19}, {"member": "6.0 per nm²", "note": "Back bonds broken in the cell, besides those of the atoms that were exchanged: 5. Added atoms that lie beneath a neighbour: 3. Atoms other than H, N, O, S and halogens that lie over 1.2 Å from the starting places that they best match: 2 Ga (up to 5.6 Å; 1 lifted by over 1.5 Å, and at most 4.1), 1 In (up to 3.7 Å) and 2 Zn (up to 4.6 Å). New bonds among the surface's own atoms: 2 In–O, 2 Zn–O and 1 Ga–O.", "r²SCAN+rVV10": -2.11, "RPBE": -1.55, "rev-vdW-DF2": -1.93, "HSE06": -1.91}, {"member": "7.7 per nm²", "note": "Back bonds broken in the cell, besides those of the atoms that were exchanged: 2. Added atoms that lie beneath a neighbour: 6. Atoms other than H, N, O, S and halogens that lie over 1.2 Å from the starting places that they best match: 2 Ga (up to 6.2 Å; 1 lifted by over 1.5 Å, and at most 5.7), 1 In (up to 5.2 Å; 1 lifted by over 1.5 Å, and at most 3.8) and 2 Zn (up to 4.3 Å; 2 lifted by over 1.5 Å, and at most 2.4). New bonds among the surface's own atoms: 1 Zn–O and 1 Ga–O.", "r²SCAN+rVV10": -1.85, "RPBE": -1.38, "rev-vdW-DF2": -1.7, "HSE06": -1.7}], "agreement": {"margin": 0.03, "all methods": {"on_each_member's_sign": {"agree": 5, "disagree": 0}, "on_each_pair's_order": {"agree": 10, "disagree": 0}}, "RPBE against r²SCAN+rVV10": {"on_each_member's_sign": {"agree": 5, "disagree": 0}, "on_each_pair's_order": {"agree": 10, "disagree": 0}, "mean_difference": 0.69, "mean_absolute_difference_as_percent_of_the_mean_size": 27.7, "mean_absolute_difference_in_changes_between_members_as_percent_of_their_mean_size": 34.0}, "rev-vdW-DF2 against r²SCAN+rVV10": {"on_each_member's_sign": {"agree": 5, "disagree": 0}, "on_each_pair's_order": {"agree": 10, "disagree": 0}, "mean_difference": 0.264, "mean_absolute_difference_as_percent_of_the_mean_size": 10.6, "mean_absolute_difference_in_changes_between_members_as_percent_of_their_mean_size": 18.7}, "HSE06 against r²SCAN+rVV10": {"on_each_member's_sign": {"agree": 5, "disagree": 0}, "on_each_pair's_order": {"agree": 10, "disagree": 0}, "mean_difference": 0.236, "mean_absolute_difference_as_percent_of_the_mean_size": 9.5, "mean_absolute_difference_in_changes_between_members_as_percent_of_their_mean_size": 15.9}}}, {"quantity": "the rise of the vacuum level over the slab's inside, in eV", "methods_and_checks": [{"for": ["0.9 per nm²", "1.7 per nm²"], "about": "r²SCAN+rVV10, on the lowest structures that a search on learned potentials and DFT's relaxations found. A mean or a change counts from the starting surface. RPBE, rev-vdW-DF2 and HSE06 are single points on the r²SCAN+rVV10 structures and lattice, and of those only rev-vdW-DF2 has dispersion. The cell keeps the untreated lattice, so a modified layer can be strained. Energies have no zero-point, thermal or spin–orbit terms, and none is a barrier. These values haven't been checked against measurements."}, {"for": ["3.4 per nm²", "6.0 per nm²", "7.7 per nm²"], "about": "r²SCAN+rVV10, on the lowest structures that a search on learned potentials and DFT's relaxations found. A mean or a change counts from the starting surface. RPBE, rev-vdW-DF2 and HSE06 are single points on the r²SCAN+rVV10 structures and lattice, and of those only rev-vdW-DF2 has dispersion. The cell keeps the untreated lattice, so a modified layer can be strained. Energies have no zero-point, thermal or spin–orbit terms, and none is a barrier. These values haven't been checked against measurements. A rebuilt layer's shift of levels depends on the structure that its search ended in, which all the methods share. In 76 such layers a second search moved it by a mean 22% (0.24 eV) in r²SCAN+rVV10, and by up to 2 eV, with a change of sign. It moved 78 plain overlayers' shifts by a mean 4%, and seven of those by 0.05 to 0.5 eV."}], "members": [{"member": "0.9 per nm²", "r²SCAN+rVV10": 0.21, "RPBE": 0.22, "rev-vdW-DF2": 0.18, "HSE06": 0.23}, {"member": "1.7 per nm²", "r²SCAN+rVV10": 0.46, "RPBE": 0.49, "rev-vdW-DF2": 0.42, "HSE06": 0.49}, {"member": "3.4 per nm²", "r²SCAN+rVV10": 0.45, "RPBE": 0.51, "rev-vdW-DF2": 0.41, "HSE06": 0.46}, {"member": "6.0 per nm²", "r²SCAN+rVV10": 1.41, "RPBE": 1.43, "rev-vdW-DF2": 1.29, "HSE06": 1.47}, {"member": "7.7 per nm²", "r²SCAN+rVV10": 1.84, "RPBE": 1.85, "rev-vdW-DF2": 1.7, "HSE06": 1.92}], "agreement": {"margin": 0.03, "all methods": {"on_each_member's_sign": {"agree": 5, "disagree": 0}, "on_each_pair's_order": {"agree": 9, "disagree": 0, "too_close_to_tell": 1}}, "RPBE against r²SCAN+rVV10": {"on_each_member's_sign": {"agree": 5, "disagree": 0}, "on_each_pair's_order": {"agree": 9, "disagree": 0, "too_close_to_tell": 1}, "mean_difference": 0.026, "mean_absolute_difference_as_percent_of_the_mean_size": 3.0, "mean_absolute_difference_in_changes_between_members_as_percent_of_their_mean_size": 2.8}, "rev-vdW-DF2 against r²SCAN+rVV10": {"on_each_member's_sign": {"agree": 5, "disagree": 0}, "on_each_pair's_order": {"agree": 9, "disagree": 0, "too_close_to_tell": 1}, "mean_difference": -0.074, "mean_absolute_difference_as_percent_of_the_mean_size": 8.5, "mean_absolute_difference_in_changes_between_members_as_percent_of_their_mean_size": 7.1}, "HSE06 against r²SCAN+rVV10": {"on_each_member's_sign": {"agree": 5, "disagree": 0}, "on_each_pair's_order": {"agree": 9, "disagree": 0, "too_close_to_tell": 1}, "mean_difference": 0.04, "mean_absolute_difference_as_percent_of_the_mean_size": 4.6, "mean_absolute_difference_in_changes_between_members_as_percent_of_their_mean_size": 4.3}}}, {"quantity": "the energy to take off ZnCl₂(g), in eV", "methods_and_checks": ["r²SCAN+rVV10. Each value is one local removal from the lowest structure that a search found, with ligands from within 5 Å. What stays behind was only relaxed, so a value is an upper bound, and can jump by several eV between members with the atom that was within reach and how well its hole heals. All the methods share those structures, so their agreement doesn't make such a jump a trend in etching. None has been checked against a measurement. RPBE, rev-vdW-DF2 and HSE06 are single points on the r²SCAN+rVV10 structures and lattice, and of those only rev-vdW-DF2 has dispersion. The cell keeps the untreated lattice, so a modified layer can be strained. Energies have no zero-point, thermal or spin–orbit terms, and none is a barrier."], "members": [{"member": "0.9 per nm²", "note": "Bonds cut: 2 Zn–O and 3 Zn–Cl. It had 2 of its 2 ligands already.", "r²SCAN+rVV10": 4.43, "RPBE": 2.78, "rev-vdW-DF2": 3.74, "HSE06": 3.81}, {"member": "1.7 per nm²", "note": "Bonds cut: 2 Zn–O, 2 Zn–Cl and 1 Ga–Cl. It had 2 of its 2 ligands, but by the net change it left 1 of those behind, and took 1 from other atoms.", "r²SCAN+rVV10": 3.38, "RPBE": 1.62, "rev-vdW-DF2": 2.74, "HSE06": 2.65}, {"member": "3.4 per nm²", "note": "Bonds cut: 3 Zn–O, 1 Ga–Cl and 1 Zn–Cl. It had 1 of its 2 ligands, and took 1 from other atoms.", "r²SCAN+rVV10": 2.62, "RPBE": 0.95, "rev-vdW-DF2": 2.16, "HSE06": 1.8}, {"member": "6.0 per nm²", "note": "Bonds cut: 2 Zn–O, 2 Zn–Cl and 1 Ga–Cl. It had 2 of its 2 ligands, but by the net change it left 1 of those behind, and took 1 from other atoms.", "r²SCAN+rVV10": 2.34, "RPBE": 0.96, "rev-vdW-DF2": 1.96, "HSE06": 1.63}, {"member": "7.7 per nm²", "note": "Bonds cut: 1 Zn–O, 3 Zn–Cl, 1 Ga–Cl and 1 In–Cl. It had 2 of its 2 ligands, but by the net change it left 2 of those behind, and took 2 from other atoms. With the rest in its lowest known form it would be 1.40 eV in r²SCAN+rVV10.", "r²SCAN+rVV10": 1.66, "RPBE": 0.97, "rev-vdW-DF2": 1.3, "HSE06": 1.36}], "agreement": {"margin": 0.03, "all methods": {"on_each_member's_sign": {"agree": 5, "disagree": 0}, "on_each_pair's_order": {"agree": 7, "disagree": 0, "too_close_to_tell": 3}}, "RPBE against r²SCAN+rVV10": {"on_each_member's_sign": {"agree": 5, "disagree": 0}, "on_each_pair's_order": {"agree": 7, "disagree": 0, "too_close_to_tell": 3}, "mean_difference": -1.43, "mean_absolute_difference_as_percent_of_the_mean_size": 49.5, "mean_absolute_difference_in_changes_between_members_as_percent_of_their_mean_size": 36.9}, "rev-vdW-DF2 against r²SCAN+rVV10": {"on_each_member's_sign": {"agree": 5, "disagree": 0}, "on_each_pair's_order": {"agree": 10, "disagree": 0}, "mean_difference": -0.506, "mean_absolute_difference_as_percent_of_the_mean_size": 17.5, "mean_absolute_difference_in_changes_between_members_as_percent_of_their_mean_size": 14.0}, "HSE06 against r²SCAN+rVV10": {"on_each_member's_sign": {"agree": 5, "disagree": 0}, "on_each_pair's_order": {"agree": 10, "disagree": 0}, "mean_difference": -0.636, "mean_absolute_difference_as_percent_of_the_mean_size": 22.0, "mean_absolute_difference_in_changes_between_members_as_percent_of_their_mean_size": 17.5}}}, {"quantity": "the energy to take off GaCl₃(g), in eV", "methods_and_checks": ["r²SCAN+rVV10. Each value is one local removal from the lowest structure that a search found, with ligands from within 5 Å. What stays behind was only relaxed, so a value is an upper bound, and can jump by several eV between members with the atom that was within reach and how well its hole heals. All the methods share those structures, so their agreement doesn't make such a jump a trend in etching. None has been checked against a measurement. RPBE, rev-vdW-DF2 and HSE06 are single points on the r²SCAN+rVV10 structures and lattice, and of those only rev-vdW-DF2 has dispersion. The cell keeps the untreated lattice, so a modified layer can be strained. Energies have no zero-point, thermal or spin–orbit terms, and none is a barrier."], "members": [{"member": "1.7 per nm²", "note": "Bonds cut: 3 Ga–O, 2 Zn–Cl and 1 Ga–Cl. It had 1 of its 3 ligands, and took 2 from other atoms.", "r²SCAN+rVV10": 5.23, "RPBE": 3.79, "rev-vdW-DF2": 4.61, "HSE06": 4.94}, {"member": "3.4 per nm²", "note": "Bonds cut: 2 Ga–O and 2 Zn–Cl. It had 2 of its 3 ligands, and took 1 from other atoms.", "r²SCAN+rVV10": 3.27, "RPBE": 1.29, "rev-vdW-DF2": 2.79, "HSE06": 2.36}, {"member": "6.0 per nm²", "note": "Bonds cut: 1 Ga–Cl and 1 In–Cl. It had 3 of its 3 ligands already.", "r²SCAN+rVV10": 0.85, "RPBE": -0.24, "rev-vdW-DF2": 0.68, "HSE06": 0.17}, {"member": "7.7 per nm²", "note": "Bonds cut: 1 Ga–Cl and 1 In–Cl. It had 3 of its 3 ligands already.", "r²SCAN+rVV10": 1.49, "RPBE": 0.44, "rev-vdW-DF2": 1.23, "HSE06": 0.94}], "agreement": {"margin": 0.03, "all methods": {"on_each_member's_sign": {"agree": 3, "disagree": 1}, "on_each_pair's_order": {"agree": 6, "disagree": 0}}, "RPBE against r²SCAN+rVV10": {"on_each_member's_sign": {"agree": 3, "disagree": 1}, "on_each_pair's_order": {"agree": 6, "disagree": 0}, "mean_difference": -1.39, "mean_absolute_difference_as_percent_of_the_mean_size": 51.3, "mean_absolute_difference_in_changes_between_members_as_percent_of_their_mean_size": 21.0}, "rev-vdW-DF2 against r²SCAN+rVV10": {"on_each_member's_sign": {"agree": 4, "disagree": 0}, "on_each_pair's_order": {"agree": 6, "disagree": 0}, "mean_difference": -0.383, "mean_absolute_difference_as_percent_of_the_mean_size": 14.1, "mean_absolute_difference_in_changes_between_members_as_percent_of_their_mean_size": 10.5}, "HSE06 against r²SCAN+rVV10": {"on_each_member's_sign": {"agree": 4, "disagree": 0}, "on_each_pair's_order": {"agree": 6, "disagree": 0}, "mean_difference": -0.608, "mean_absolute_difference_as_percent_of_the_mean_size": 22.4, "mean_absolute_difference_in_changes_between_members_as_percent_of_their_mean_size": 13.3}}}, {"quantity": "the energy to take off InCl₃(g), in eV", "methods_and_checks": ["r²SCAN+rVV10. Each value is one local removal from the lowest structure that a search found, with ligands from within 5 Å. What stays behind was only relaxed, so a value is an upper bound, and can jump by several eV between members with the atom that was within reach and how well its hole heals. All the methods share those structures, so their agreement doesn't make such a jump a trend in etching. None has been checked against a measurement. RPBE, rev-vdW-DF2 and HSE06 are single points on the r²SCAN+rVV10 structures and lattice, and of those only rev-vdW-DF2 has dispersion. The cell keeps the untreated lattice, so a modified layer can be strained. Energies have no zero-point, thermal or spin–orbit terms, and none is a barrier."], "members": [{"member": "3.4 per nm²", "note": "Bonds cut: 2 In–O and 2 Ga–Cl. It had 3 of its 3 ligands already. With the rest in its lowest known form it would be 3.85 eV in r²SCAN+rVV10.", "r²SCAN+rVV10": 4.47, "RPBE": 1.88, "rev-vdW-DF2": 3.75, "HSE06": 3.1}, {"member": "6.0 per nm²", "note": "Bonds cut: 2 In–O, 2 In–Cl and 2 Ga–Cl. It had 3 of its 3 ligands, but by the net change it left 2 of those behind, and took 2 from other atoms.", "r²SCAN+rVV10": 0.98, "RPBE": -0.27, "rev-vdW-DF2": 0.77, "HSE06": 0.14}, {"member": "7.7 per nm²", "note": "Bonds cut: 3 In–Cl, 1 Ga–Cl and 1 Zn–Cl. It had 3 of its 3 ligands, but by the net change it left 1 of those behind, and took 1 from other atoms. With the rest in its lowest known form it would be 1.43 eV in r²SCAN+rVV10.", "r²SCAN+rVV10": 1.94, "RPBE": 0.61, "rev-vdW-DF2": 1.6, "HSE06": 1.21}], "agreement": {"margin": 0.03, "all methods": {"on_each_member's_sign": {"agree": 2, "disagree": 1}, "on_each_pair's_order": {"agree": 3, "disagree": 0}}, "RPBE against r²SCAN+rVV10": {"on_each_member's_sign": {"agree": 2, "disagree": 1}, "on_each_pair's_order": {"agree": 3, "disagree": 0}, "mean_difference": -1.72, "mean_absolute_difference_as_percent_of_the_mean_size": 70.0, "mean_absolute_difference_in_changes_between_members_as_percent_of_their_mean_size": 38.4}, "rev-vdW-DF2 against r²SCAN+rVV10": {"on_each_member's_sign": {"agree": 3, "disagree": 0}, "on_each_pair's_order": {"agree": 3, "disagree": 0}, "mean_difference": -0.423, "mean_absolute_difference_as_percent_of_the_mean_size": 17.2, "mean_absolute_difference_in_changes_between_members_as_percent_of_their_mean_size": 14.6}, "HSE06 against r²SCAN+rVV10": {"on_each_member's_sign": {"agree": 3, "disagree": 0}, "on_each_pair's_order": {"agree": 3, "disagree": 0}, "mean_difference": -0.98, "mean_absolute_difference_as_percent_of_the_mean_size": 39.8, "mean_absolute_difference_in_changes_between_members_as_percent_of_their_mean_size": 18.3}}}]}